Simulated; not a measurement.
{"series": "Zn clusters on α-cristobalite SiO₂(101) with 2.4 OSiMe₃ and 2.4 OH per nm²", "what_changes": "the number of atoms", "about": "These values are gathered from the members' own records, and the series may have further members that aren't given here. A pair of members is compared in the methods that have both. The methods disagree on it if two put it in opposite orders, each by more than any stated margin, and it's otherwise too close to tell if one is within that margin. Signs are counted likewise. A percentage is null where the mean size is within the margin. Agreement between methods doesn't show that they're right.", "quantities": [{"quantity": "heaped less flat, for the whole cluster (positive if flat is lower), in eV", "methods_and_checks": ["Slab DFT in our DFT code, on the lowest flat and heaped clusters that a search with learned potentials and DFT found. Each semilocal method relaxed those, and any hybrid's or VASP's values are single points. A positive binding is a gain. One that breaks or much stretches a bond of the slab counts as reacted, and is used only where no other was found, or where most clusters react. A cluster is heaped if an atom sits on top of others, or stands over 1.2 Å above one and clearly further from the slab, so an upright one counts. Any other is called flat, and can be tilted, puckered or even three-dimensional. Either may be a saddle. This method missed our own marks against measurements. In r²SCAN+rVV10, dimers' binding on metals had a median error of 47% (0.09 eV; always guessing the measured median gives 34%), too strong in 6 of 14, with the right sign in 10 of 11 changes over 0.1 eV. Lone atoms' binding, nearly all on metals, had a median error of 26% (0.53 eV; always guessing the measured median gives 15%), too strong in 21 of 26, with the right sign in 48 of 62 changes over 0.1 eV. Whether the flat cluster of six is the lower gave the observed wetting in 50 of 59 pairs, and wrongly said 'wets' in 9 and 'does not wet' in 0, while guessing that metals alone are wetted gets 50. No nitride, silica or passivated face was among these. The search can miss a form's lowest cluster, and the slab, its mesh or a sheet's cell can be too small. A search of twice the effort from another seed, on 25 random pairs whose surface mostly stays intact, ended over 0.1 eV lower for 8 of 129 structures and as much higher for 1 (by at most 1.2 eV, or 11% of that one's binding against free atoms). It found 6 forms that the first hadn't, and missed 3. With a denser mesh (and a metal one layer thicker) or a wider sheet, the binding per atom of 12 clusters of four against free atoms moved by at most 0.09 eV (2%). Heaped less flat moved by at most 0.11 eV (10% of its mean size), but for one case whose new search missed the lowest heap, by 2.0 eV."], "members": [{"member": "2 atoms", "note": "Its flat form's atoms differ in height by 1.8 Å, so that form isn't a level layer. Its own record lists doubts.", "r²SCAN+rVV10": 0.0, "HSE06+D3(BJ)": -0.02}, {"member": "3 atoms", "note": "Its flat form's atoms differ in height by 1.4 Å, so that form isn't a level layer. Its own record lists doubts.", "r²SCAN+rVV10": -0.08, "PBEsol": -0.18, "rev-vdW-DF2": -0.04}, {"member": "5 atoms", "note": "Its flat form's atoms differ in height by 1.3 Å, so that form isn't a level layer. Its heaped form reaches 2.9 Å deeper than the flat one, into the surface or a hollow of it, and so isn't a mound on top. Its own record lists doubts.", "r²SCAN+rVV10": -0.75, "PBEsol": -0.64, "rev-vdW-DF2": -0.43}, {"member": "6 atoms", "note": "Its flat form's atoms differ in height by 2.7 Å, so that form isn't a level layer. Its heaped form reaches 2.4 Å deeper than the flat one, into the surface or a hollow of it, and so isn't a mound on top. Its own record lists doubts.", "r²SCAN+rVV10": -0.58, "PBEsol": -0.38, "rev-vdW-DF2": -0.45, "HSE06+D3(BJ)": -0.56}], "agreement": {"margin": 0.05, "all methods": {"on_each_member's_sign": {"agree": 2, "disagree": 0, "too_close_to_tell": 2}, "on_each_pair's_order": {"agree": 3, "disagree": 0, "too_close_to_tell": 1}}, "PBEsol against r²SCAN+rVV10": {"on_each_member's_sign": {"agree": 3, "disagree": 0}, "on_each_pair's_order": {"agree": 3, "disagree": 0}, "mean_difference": 0.07, "mean_absolute_difference_as_percent_of_the_mean_size": 29.1, "mean_absolute_difference_in_changes_between_members_as_percent_of_their_mean_size": 44.8}, "rev-vdW-DF2 against r²SCAN+rVV10": {"on_each_member's_sign": {"agree": 2, "disagree": 0, "too_close_to_tell": 1}, "on_each_pair's_order": {"agree": 2, "disagree": 0, "too_close_to_tell": 1}, "mean_difference": 0.163, "mean_absolute_difference_as_percent_of_the_mean_size": 34.8, "mean_absolute_difference_in_changes_between_members_as_percent_of_their_mean_size": 41.8}, "HSE06+D3(BJ) against r²SCAN+rVV10": {"on_each_member's_sign": {"agree": 1, "disagree": 0, "too_close_to_tell": 1}, "on_each_pair's_order": {"agree": 1, "disagree": 0}, "mean_difference": 0.0, "mean_absolute_difference_as_percent_of_the_mean_size": 6.9, "mean_absolute_difference_in_changes_between_members_as_percent_of_their_mean_size": 6.9}}}, {"quantity": "binding of the last atom, against a lone adatom, in eV", "methods_and_checks": ["Slab DFT in our DFT code, on the lowest flat and heaped clusters that a search with learned potentials and DFT found. Each semilocal method relaxed those, and any hybrid's or VASP's values are single points. A positive binding is a gain. One that breaks or much stretches a bond of the slab counts as reacted, and is used only where no other was found, or where most clusters react. A cluster is heaped if an atom sits on top of others, or stands over 1.2 Å above one and clearly further from the slab, so an upright one counts. Any other is called flat, and can be tilted, puckered or even three-dimensional. Either may be a saddle. This method missed our own marks against measurements. In r²SCAN+rVV10, dimers' binding on metals had a median error of 47% (0.09 eV; always guessing the measured median gives 34%), too strong in 6 of 14, with the right sign in 10 of 11 changes over 0.1 eV. Lone atoms' binding, nearly all on metals, had a median error of 26% (0.53 eV; always guessing the measured median gives 15%), too strong in 21 of 26, with the right sign in 48 of 62 changes over 0.1 eV. Whether the flat cluster of six is the lower gave the observed wetting in 50 of 59 pairs, and wrongly said 'wets' in 9 and 'does not wet' in 0, while guessing that metals alone are wetted gets 50. No nitride, silica or passivated face was among these. The search can miss a form's lowest cluster, and the slab, its mesh or a sheet's cell can be too small. A search of twice the effort from another seed, on 25 random pairs whose surface mostly stays intact, ended over 0.1 eV lower for 8 of 129 structures and as much higher for 1 (by at most 1.2 eV, or 11% of that one's binding against free atoms). It found 6 forms that the first hadn't, and missed 3. With a denser mesh (and a metal one layer thicker) or a wider sheet, the binding per atom of 12 clusters of four against free atoms moved by at most 0.09 eV (2%). Heaped less flat moved by at most 0.11 eV (10% of its mean size), but for one case whose new search missed the lowest heap, by 2.0 eV."], "members": [{"member": "2 atoms", "note": "In r²SCAN+rVV10 the lone adatom has sunk into the surface, while 1 of the 2 atoms of the cluster that the energies use lies over 1.5 Å higher. So its bindings against lone adatoms include the cost of bringing those up, and don't say how atoms bind when they meet on top of the surface. Its flat form's atoms differ in height by 1.8 Å, so that form isn't a level layer. Its own record lists doubts.", "r²SCAN+rVV10": 0.02, "PBEsol": 0.16, "rev-vdW-DF2": -0.07, "HSE06+D3(BJ)": -0.13}, {"member": "3 atoms", "note": "In r²SCAN+rVV10 the lone adatom has sunk into the surface, while 2 of the 3 atoms of the cluster that the energies use lie over 1.5 Å higher. So its bindings against lone adatoms include the cost of bringing those up, and don't say how atoms bind when they meet on top of the surface. Its flat form's atoms differ in height by 1.4 Å, so that form isn't a level layer. Its own record lists doubts.", "r²SCAN+rVV10": 0.28, "PBEsol": 0.4, "rev-vdW-DF2": 0.13}, {"member": "4 atoms", "note": "In r²SCAN+rVV10 the lone adatom has sunk into the surface, while 3 of the 4 atoms of the cluster that the energies use lie over 1.5 Å higher. So its bindings against lone adatoms include the cost of bringing those up, and don't say how atoms bind when they meet on top of the surface. Its own record lists doubts.", "r²SCAN+rVV10": 0.58, "PBEsol": 0.83, "rev-vdW-DF2": 0.24}, {"member": "5 atoms", "note": "In r²SCAN+rVV10 the lone adatom has sunk into the surface, while 4 of the 5 atoms of the cluster that the energies use lie over 1.5 Å higher. So its bindings against lone adatoms include the cost of bringing those up, and don't say how atoms bind when they meet on top of the surface. Its flat form's atoms differ in height by 1.3 Å, so that form isn't a level layer. Its heaped form reaches 2.9 Å deeper than the flat one, into the surface or a hollow of it, and so isn't a mound on top. Its own record lists doubts.", "r²SCAN+rVV10": 0.36, "PBEsol": 0.38, "rev-vdW-DF2": 0.16}, {"member": "6 atoms", "note": "In r²SCAN+rVV10 the lone adatom has sunk into the surface, while 5 of the 6 atoms of the cluster that the energies use lie over 1.5 Å higher. So its bindings against lone adatoms include the cost of bringing those up, and don't say how atoms bind when they meet on top of the surface. Its flat form's atoms differ in height by 2.7 Å, so that form isn't a level layer. Its heaped form reaches 2.4 Å deeper than the flat one, into the surface or a hollow of it, and so isn't a mound on top. Its own record lists doubts.", "r²SCAN+rVV10": 0.33, "PBEsol": 0.39, "rev-vdW-DF2": 0.14}], "agreement": {"margin": 0.05, "all methods": {"on_each_member's_sign": {"agree": 4, "disagree": 1}, "on_each_pair's_order": {"agree": 7, "disagree": 0, "too_close_to_tell": 3}}, "PBEsol against r²SCAN+rVV10": {"on_each_member's_sign": {"agree": 4, "disagree": 0, "too_close_to_tell": 1}, "on_each_pair's_order": {"agree": 7, "disagree": 0, "too_close_to_tell": 3}, "mean_difference": 0.118, "mean_absolute_difference_as_percent_of_the_mean_size": 37.6, "mean_absolute_difference_in_changes_between_members_as_percent_of_their_mean_size": 45.0}, "rev-vdW-DF2 against r²SCAN+rVV10": {"on_each_member's_sign": {"agree": 4, "disagree": 0, "too_close_to_tell": 1}, "on_each_pair's_order": {"agree": 7, "disagree": 0, "too_close_to_tell": 3}, "mean_difference": -0.194, "mean_absolute_difference_as_percent_of_the_mean_size": 61.8, "mean_absolute_difference_in_changes_between_members_as_percent_of_their_mean_size": 45.8}}}, {"quantity": "energy per atom over the bulk metal, in eV", "methods_and_checks": ["Slab DFT in our DFT code, on the lowest flat and heaped clusters that a search with learned potentials and DFT found. Each semilocal method relaxed those, and any hybrid's or VASP's values are single points. A positive binding is a gain. One that breaks or much stretches a bond of the slab counts as reacted, and is used only where no other was found, or where most clusters react. A cluster is heaped if an atom sits on top of others, or stands over 1.2 Å above one and clearly further from the slab, so an upright one counts. Any other is called flat, and can be tilted, puckered or even three-dimensional. Either may be a saddle. This method missed our own marks against measurements. In r²SCAN+rVV10, dimers' binding on metals had a median error of 47% (0.09 eV; always guessing the measured median gives 34%), too strong in 6 of 14, with the right sign in 10 of 11 changes over 0.1 eV. Lone atoms' binding, nearly all on metals, had a median error of 26% (0.53 eV; always guessing the measured median gives 15%), too strong in 21 of 26, with the right sign in 48 of 62 changes over 0.1 eV. Whether the flat cluster of six is the lower gave the observed wetting in 50 of 59 pairs, and wrongly said 'wets' in 9 and 'does not wet' in 0, while guessing that metals alone are wetted gets 50. No nitride, silica or passivated face was among these. The search can miss a form's lowest cluster, and the slab, its mesh or a sheet's cell can be too small. A search of twice the effort from another seed, on 25 random pairs whose surface mostly stays intact, ended over 0.1 eV lower for 8 of 129 structures and as much higher for 1 (by at most 1.2 eV, or 11% of that one's binding against free atoms). It found 6 forms that the first hadn't, and missed 3. With a denser mesh (and a metal one layer thicker) or a wider sheet, the binding per atom of 12 clusters of four against free atoms moved by at most 0.09 eV (2%). Heaped less flat moved by at most 0.11 eV (10% of its mean size), but for one case whose new search missed the lowest heap, by 2.0 eV."], "members": [{"member": "2 atoms", "note": "Its flat form's atoms differ in height by 1.8 Å, so that form isn't a level layer. Its own record lists doubts.", "r²SCAN+rVV10": 1.45, "PBEsol": 1.43, "rev-vdW-DF2": 0.97}, {"member": "3 atoms", "note": "Its flat form's atoms differ in height by 1.4 Å, so that form isn't a level layer. Its own record lists doubts.", "r²SCAN+rVV10": 1.36, "PBEsol": 1.33, "rev-vdW-DF2": 0.91}, {"member": "4 atoms", "note": "Its own record lists doubts.", "r²SCAN+rVV10": 1.24, "PBEsol": 1.17, "rev-vdW-DF2": 0.86}, {"member": "5 atoms", "note": "Its flat form's atoms differ in height by 1.3 Å, so that form isn't a level layer. Its heaped form reaches 2.9 Å deeper than the flat one, into the surface or a hollow of it, and so isn't a mound on top. Its own record lists doubts.", "r²SCAN+rVV10": 1.21, "PBEsol": 1.16, "rev-vdW-DF2": 0.84}, {"member": "6 atoms", "note": "Its flat form's atoms differ in height by 2.7 Å, so that form isn't a level layer. Its heaped form reaches 2.4 Å deeper than the flat one, into the surface or a hollow of it, and so isn't a mound on top. Its own record lists doubts.", "r²SCAN+rVV10": 1.2, "PBEsol": 1.16, "rev-vdW-DF2": 0.83}], "agreement": {"margin": 0.04, "all methods": {"on_each_member's_sign": {"agree": 5, "disagree": 0}, "on_each_pair's_order": {"agree": 7, "disagree": 0, "too_close_to_tell": 3}}, "PBEsol against r²SCAN+rVV10": {"on_each_member's_sign": {"agree": 5, "disagree": 0}, "on_each_pair's_order": {"agree": 7, "disagree": 0, "too_close_to_tell": 3}, "mean_difference": -0.042, "mean_absolute_difference_as_percent_of_the_mean_size": 3.3, "mean_absolute_difference_in_changes_between_members_as_percent_of_their_mean_size": 18.5}, "rev-vdW-DF2 against r²SCAN+rVV10": {"on_each_member's_sign": {"agree": 5, "disagree": 0}, "on_each_pair's_order": {"agree": 7, "disagree": 0, "too_close_to_tell": 3}, "mean_difference": -0.41, "mean_absolute_difference_as_percent_of_the_mean_size": 31.7, "mean_absolute_difference_in_changes_between_members_as_percent_of_their_mean_size": 46.2}}}]}